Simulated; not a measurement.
{"material": "P6₃/mmc Cd(10-11) on Fm-3m CoO(100)", "family": "metals on semiconductors and insulators", "design": {"substrate": "CoO", "film": "Cd", "fit": 1}, "method": "One abrupt interface between two stoichiometric slabs in vacuum, at 0 K, with the film strained to the substrate. Indices are on the axes of each space group's standard setting. Each crystal was relaxed beforehand in r²SCAN+rVV10 in VASP. The learned potential PET-MAD ranked its faces and endings, and with D3 chose the arrangement, and but for magnetic metals and some other magnets set the film's thinning and inner displacements and each slab's far face, which DFT holds as they are. r²SCAN+rVV10 in our DFT code (PAW, 480 eV, dipole correction) relaxed up to 6 Å on each side of the interface, and the same atoms of each slab alone, for up to three pairs of endings. The values are those of the pair with the highest work of separation less the cost of its two cuts, which is the potential's less what the bare slabs gain in DFT. Band edges are those of the unstrained bulk crystals in HSE06, plus any spin–orbit shift from r²SCAN in VASP, lined up by the atoms' potentials in each slab's middle, and followed to the interface along any field there.", "check_against_measurements": {"summary": "The barriers were compared with published measurements on 249 pairs, whatever face was measured and with a pair's two barriers related by its measured gap, and were 0.45 eV off for electrons and 0.53 for holes (root mean square), with the largest misses on wide gaps. Their differences between two substrates under one metal beat predicting none, though for electrons only narrowly without the gaps of over 5 eV, but those between two metals on one substrate didn't: they were 0.44 eV off against 0.38, though 70% of those measured at 0.2 eV or more had the right sign. The works were compared with those of 62 pairs, mostly from liquid drops on ceramics or glass and then raised by 28% (the median by which the solid metals' calculated surface energies exceed their liquids' measured surface tensions), and were 0.76 J/m² too high on average, most of all on nitrides, SiC and diamond, and their differences were worse than predicting none (1.04 against 0.54 J/m²). The dipole is unchecked. Where two metals' barriers were calculated to differ by 0.65 eV or more, the measured difference was typically a third of that, so a ranking of metals is the calculation's, and may not hold in real contacts. The 25 electron barriers that were calculated at 0.6 eV or less, with 1.5 eV or more for holes, were 0.5 eV too low on average. About a fifth of the library was added after this comparison: most of its magnets, ordered alloys and semimetals, every crystal of over 24 atoms, and those with Pr, Nd or a noble gas. Eleven electron barriers with those metals, seven of them Cr's, were then 0.77 eV off, or 0.43 without Cr on BN, which was 2.2 eV too low. Three more were stopped unfinished.", "properties": {"electron barrier": {"bar": "missed, with an error in a change of substrate of 0.63 eV, against a bar of 0.40 and 1.31 for predicting no change", "least_change_taken_as_resolved": "0.65 eV"}, "hole barrier": {"bar": "missed, with an error in a change of substrate of 0.80 eV, against a bar of 0.40 and 1.71 for predicting no change", "least_change_taken_as_resolved": "0.8 eV"}}, "failed": {"a barrier's change between two metals on one substrate": "an error of 0.44 eV, against a bar of 0.40 and 0.38 for predicting no change", "work of separation": "an error in a change of 1.04 J/m², against a bar of 0.45 and 0.54 for predicting no change"}}, "known_limit": "Against measurements of liquid metals on crystals with a gap, this method's works of separation did worse than predicting no change. They are those of ideal, clean faces, and can be many times the measured ones, above all on diamond, SiC and nitrides. Our DFT code often warns that a k-mesh, which is shifted off Γ, lacks the crystal's symmetry. For 107 bulk crystals with that warning, the HSE06 gaps were within 0.1 eV of VASP's. Its effect on the slabs is untested.", "warnings": ["HSE06 can miss a magnet's gap by over 1 eV. It makes those of iron(III)'s and chromium(III)'s oxides too wide, and those of manganese(II)'s compounds too narrow.", "Nothing tests how far the two crystals would react in time, or whether this interface could be grown. Other faces, endings or oxygen contents can give very different values."], "caution": "Some of these results are doubtful; see the notes after them.", "substrate": {"formula": "CoO", "space_group": "Fm-3m", "lattice_lengths_A": [4.215, 4.215, 4.215], "face": "(100)", "cells_in_the_ending": 1, "outer_planes_before_relaxing": "Co₂O₂, Co₂O₂ at 2.1 Å", "on_the_relaxed_bare_face": "each element's outermost atom lies at a depth of 0.0 Å for O and 0.0 Å for Co", "space_group_note": "The group is that without the spins. The cell was relaxed in a magnetic order of lower symmetry.", "hse06_gap_eV": 3.61, "r2scan_rvv10_gap_without_spin_orbit_coupling_eV": 0.82, "spin_orbit_coupling_included": false, "bare_ionisation_energy_eV": 5.26, "bare_electron_affinity_eV": 1.65}, "film": {"formula": "Cd", "space_group": "P6_3/mmc", "lattice_lengths_A": [2.981, 2.981, 5.549], "face": "(10-11)", "cells_in_the_ending": 1, "outer_planes_before_relaxing": "Cd, Cd at 0.4 Å, Cd at 2.3 Å, Cd at 2.7 Å", "note": "The lattice lengths are the unstrained crystal's, and the bare levels the strained film's.", "bare_work_function_eV": 4.21}, "fit": "2 cells of Cd(10-11) on 2 of CoO(100), with [1-210] along [011], in 35.5 Å² and 108 atoms; the film is strained by +0.1% and −2.7% in the plane and +1.8% along its normal", "values": {"electron_barrier_eV": 2.02, "hole_barrier_eV": 1.59, "work_of_separation_J_per_m2": 0.98, "shortest_distance_across_A": 2.49, "interface_dipole_eV": 0.54}, "standard_errors": {}, "definitions": {"electron_barrier_eV": "The substrate's conduction edge less the Fermi level.", "hole_barrier_eV": "The Fermi level less the substrate's valence edge.", "work_of_separation_J_per_m2": "The energy to part the interface into two relaxed slabs, with the film still strained.", "shortest_distance_across_A": "The shortest distance between an atom of the substrate and one of the film.", "interface_dipole_eV": "How far joining raises the film's levels against the substrate's, from where a common vacuum level puts them."}, "search": ["the learned potential PET-MAD, with D3's dispersion, relaxed 32 placings of 2 pairs of endings, and has a work of separation of 0.55 J/m² for this one", "CoO ends, before relaxing and in one cell of its face, in Co₂O₂, Co₂O₂ at 2.1 Å", "Cd ends, before relaxing and in one cell of its face, in Cd, Cd at 0.4 Å, Cd at 2.3 Å, Cd at 2.7 Å", "the potential has no spin, and was given Mg in place of Co"], "other_endings": ["in the same DFT with Cd ending in Cd, Cd at 2.0 Å, Cd at 2.3 Å, which ranks 0.11 J/m² behind: electron barrier 1.86 eV, hole barrier 1.75 eV, dipole +0.51 eV and work of separation 0.93 J/m², with a bare work function of 4.01 eV for Cd and Cd–O nearest across (its joined cell's furthest atom, of Cd, moved 2.24 Å; less sure, for a rearranged joined cell and a rearranged bare slab)"], "bonding": "shortest distance across 2.49 Å (Cd–O, the film's atom first); contacts within 1.17 times their covalent radii and 0.7 Å of both atoms' shortest: Cd–Co 14.1 per nm² at 2.97–3.13 Å", "magnetism": ["bulk CoO is antiferromagnetic, with 2.6 µB on Co, which came lowest from 3 collinear starts in VASP's r²SCAN before it was relaxed; longer and non-collinear orders weren't tried, and the real crystal's may differ", "in our DFT code's spheres, which differ from VASP's, its magnetic atoms nearest the interface have 2.4 to 2.5 µB on Co, against 2.5 µB on Co at the bare face; inside the slab they have 2.5 µB on Co", "CoO's cells are counted as magnetic ones, and its slab's moments needn't cancel", "with spins started as in the bulk, the joined cell has 0.0 µB, and its parts 0.0"], "moments_of_the_structures_atoms_bohr_magnetons": [2.48, 0.04, -2.48, -0.04, 2.5, -0.02, -2.5, 0.02, 2.48, 0.0, -2.48, -0.0, 2.49, -0.0, -2.49, 0.0, 2.5, 0.0, -2.5, -0.0, 2.5, -0.0, -2.5, 0.0, 2.5, -0.0, -2.5, -0.0, 2.5, -0.0, -2.5, 0.0, 2.5, -0.0, -2.5, 0.0, 2.5, 0.01, -2.48, 0.0, 2.43, -0.06, -2.45, 0.04, 2.48, 0.04, -2.48, -0.04, 2.5, -0.02, -2.5, 0.02, 2.48, 0.0, -2.48, -0.0, 2.49, -0.0, -2.49, 0.0, 2.5, 0.0, -2.5, -0.0, 2.5, -0.0, -2.5, 0.0, 2.5, 0.0, -2.5, -0.0, 2.5, -0.0, -2.5, 0.0, 2.5, -0.0, -2.5, -0.0, 2.48, 0.0, -2.5, -0.02, 2.46, -0.02, -2.45, 0.04, 0.0, 0.0, 0.0, 0.0, 0.0, -0.0, 0.01, -0.0, -0.0, 0.0, 0.0, -0.0, 0.0, 0.0, 0.0, -0.0, 0.0, -0.0, -0.01, -0.01], "structure": {"cell_A": [[2.982, 0.0, 0.0], [0.0, 11.914, 0.0], [0.0, 0.0, 48.0]], "symbols": "Co O Co O Co O Co O Co O Co O Co O Co O Co O Co O Co O Co O Co O Co O Co O Co O Co O Co O Co O Co O Co O Co O Co O Co O Co O Co O Co O Co O Co O Co O Co O Co O Co O Co O Co O Co O Co O Co O Co O Co O Co O Co O Co O Co O Cd Cd Cd Cd Cd Cd Cd Cd Cd Cd Cd Cd Cd Cd Cd Cd Cd Cd Cd Cd", "substrate_atoms": 88, "positions_from_the_learned_potential_A": [[2.98, 2.95, 7.05], [1.49, 4.44, 7.03], [2.98, 5.93, 7.05], [1.49, 1.46, 7.03], [1.49, 4.44, 9.13], [2.98, 5.93, 9.15], [1.49, 1.46, 9.13], [2.98, 2.95, 9.14], [2.98, 5.93, 11.21], [1.49, 1.46, 11.23], [2.98, 2.95, 11.21], [1.49, 4.44, 11.23], [1.49, 1.46, 13.31], [2.98, 2.95, 13.31], [1.49, 4.44, 13.31], [2.98, 5.93, 13.31], [2.98, 2.96, 15.41], [1.49, 4.45, 15.41], [2.98, 5.93, 15.41], [1.49, 1.47, 15.41], [1.49, 4.45, 17.52], [2.98, 5.94, 17.52], [1.49, 1.47, 17.52], [2.98, 2.96, 17.52], [2.98, 5.94, 19.63], [1.49, 1.47, 19.63], [2.98, 2.96, 19.63], [1.49, 4.45, 19.63], [1.49, 1.48, 21.74], [2.98, 2.97, 21.74], [1.49, 4.46, 21.74], [2.98, 5.95, 21.74], [0.0, 2.97, 23.83], [1.49, 4.46, 23.81], [0.0, 5.95, 23.84], [1.49, 1.48, 23.8], [1.49, 4.46, 25.92], [0.0, 5.94, 25.91], [1.49, 1.47, 25.91], [0.0, 2.97, 25.9], [0.0, 11.9, 28.01], [1.5, 1.47, 27.97], [0.0, 2.94, 28.02], [1.5, 4.46, 28.02], [2.98, 8.91, 7.05], [1.49, 10.4, 7.03], [2.98, 11.89, 7.05], [1.49, 7.42, 7.03], [1.49, 10.4, 9.13], [2.98, 11.89, 9.15], [1.49, 7.42, 9.13], [2.98, 8.91, 9.14], [2.98, 11.89, 11.21], [1.49, 7.42, 11.23], [2.98, 8.91, 11.21], [1.49, 10.4, 11.23], [1.49, 7.42, 13.31], [2.98, 8.91, 13.31], [1.49, 10.4, 13.31], [2.98, 11.89, 13.31], [2.98, 8.91, 15.41], [1.49, 10.4, 15.41], [2.98, 11.89, 15.41], [1.49, 7.42, 15.41], [1.49, 10.41, 17.52], [2.98, 11.9, 17.52], [1.49, 7.43, 17.52], [2.98, 8.92, 17.52], [2.98, 11.9, 19.63], [1.49, 7.43, 19.63], [2.98, 8.92, 19.63], [1.49, 10.41, 19.63], [1.49, 7.44, 21.74], [2.98, 8.92, 21.74], [1.49, 10.41, 21.74], [2.98, 11.9, 21.74], [0.0, 8.92, 23.83], [1.49, 10.41, 23.8], [0.0, 11.9, 23.83], [1.49, 7.43, 23.81], [1.49, 10.42, 25.91], [0.0, 11.9, 25.88], [1.49, 7.44, 25.92], [0.0, 8.92, 25.89], [0.0, 5.96, 28.02], [1.5, 7.44, 28.01], [0.0, 8.94, 28.02], [1.49, 10.42, 27.96], [0.01, 6.49, 40.97], [2.98, 3.26, 40.57], [1.48, 5.19, 38.51], [2.98, 7.96, 38.05], [2.97, 4.03, 36.08], [1.47, 6.72, 35.54], [1.49, 3.0, 33.7], [2.98, 5.77, 32.92], [1.5, 7.8, 31.04], [1.5, 4.24, 30.76], [1.5, 0.53, 40.97], [1.48, 9.22, 40.57], [2.97, 11.14, 38.51], [1.48, 2.0, 38.05], [1.48, 9.99, 36.08], [2.97, 0.88, 35.67], [2.98, 8.81, 33.73], [1.48, 11.65, 33.35], [0.02, 1.63, 31.29], [0.0, 10.46, 31.03]], "relaxed_positions_A": [[2.98, 2.95, 7.05], [1.49, 4.44, 7.03], [2.98, 5.93, 7.05], [1.49, 1.46, 7.03], [1.49, 4.44, 9.13], [2.98, 5.93, 9.15], [1.49, 1.46, 9.13], [2.98, 2.95, 9.14], [2.98, 5.93, 11.21], [1.49, 1.46, 11.23], [2.98, 2.95, 11.21], [1.49, 4.44, 11.23], [1.49, 1.46, 13.31], [2.98, 2.95, 13.31], [1.49, 4.44, 13.31], [2.98, 5.93, 13.31], [2.98, 2.96, 15.41], [1.49, 4.45, 15.41], [2.98, 5.93, 15.41], [1.49, 1.47, 15.41], [1.49, 4.45, 17.52], [2.98, 5.94, 17.52], [1.49, 1.47, 17.52], [2.98, 2.96, 17.52], [2.98, 5.94, 19.63], [1.49, 1.47, 19.63], [2.98, 2.96, 19.63], [1.49, 4.45, 19.63], [1.49, 1.48, 21.74], [2.98, 2.97, 21.74], [1.49, 4.46, 21.74], [2.98, 5.95, 21.74], [0.0, 2.97, 23.86], [1.49, 4.47, 23.86], [0.0, 5.95, 23.86], [1.49, 1.48, 23.85], [1.49, 4.45, 25.98], [0.0, 5.96, 25.99], [1.49, 1.49, 25.96], [0.0, 2.98, 25.98], [0.0, 11.96, 28.12], [1.49, 1.5, 28.02], [0.0, 2.96, 28.17], [1.49, 4.5, 28.07], [2.98, 8.91, 7.05], [1.49, 10.4, 7.03], [2.98, 11.89, 7.05], [1.49, 7.42, 7.03], [1.49, 10.4, 9.13], [2.98, 11.89, 9.15], [1.49, 7.42, 9.13], [2.98, 8.91, 9.14], [2.98, 11.89, 11.21], [1.49, 7.42, 11.23], [2.98, 8.91, 11.21], [1.49, 10.4, 11.23], [1.49, 7.42, 13.31], [2.98, 8.91, 13.31], [1.49, 10.4, 13.31], [2.98, 11.89, 13.31], [2.98, 8.91, 15.41], [1.49, 10.4, 15.41], [2.98, 11.89, 15.41], [1.49, 7.42, 15.41], [1.49, 10.41, 17.52], [2.98, 11.9, 17.52], [1.49, 7.43, 17.52], [2.98, 8.92, 17.52], [2.98, 11.9, 19.63], [1.49, 7.43, 19.63], [2.98, 8.92, 19.63], [1.49, 10.41, 19.63], [1.49, 7.44, 21.74], [2.98, 8.92, 21.74], [1.49, 10.41, 21.74], [2.98, 11.9, 21.74], [0.0, 8.92, 23.87], [1.49, 10.41, 23.86], [0.0, 11.91, 23.85], [1.49, 7.44, 23.86], [1.49, 10.42, 25.97], [0.0, 11.9, 25.95], [1.49, 7.45, 25.99], [0.0, 8.91, 26.01], [0.0, 5.99, 28.11], [1.49, 7.46, 28.13], [0.0, 8.99, 28.15], [1.49, 10.46, 28.02], [0.01, 6.48, 40.62], [2.98, 3.25, 40.22], [1.49, 5.17, 38.16], [2.98, 7.95, 37.7], [2.98, 4.02, 35.73], [1.49, 6.73, 35.13], [1.49, 2.97, 33.39], [2.98, 5.83, 32.49], [1.49, 7.86, 30.72], [1.49, 4.14, 30.54], [1.5, 0.52, 40.62], [1.49, 9.21, 40.22], [2.98, 11.13, 38.16], [1.49, 1.99, 37.7], [1.49, 9.98, 35.73], [2.98, 0.85, 35.36], [2.98, 8.85, 33.37], [1.49, 11.69, 33.03], [-0.0, 1.57, 30.98], [-0.0, 10.51, 30.71]], "largest_force_eV_per_A": 0.054}, "notes_on_the_results": {"warnings": ["CoO's d shells can be filled in several ways of nearly equal energy, and no lower one was sought, in the bulk or in a slab. Its gap and the work are less sure for that."]}, "run_times": ["structure search with the learned potential PET-MAD and D3 (108 atoms): 159 s on 16 vCPUs (AMD EPYC).", "r²SCAN+rVV10 potentials and edges of a bulk crystal in our DFT code (4 atoms): 25 s on 16 vCPUs (AMD EPYC).", "HSE06 band edges of a bulk crystal in our DFT code (4 atoms): 16 s on 16 vCPUs (Intel Xeon).", "r²SCAN+rVV10 relaxation of a slab in our DFT code, 5 runs (20 to 108 atoms): 48 to 3,365 s each on 16 vCPUs (Intel Xeon).", "r²SCAN+rVV10 single point of a slab in our DFT code, 3 runs (88 to 108 atoms): 301 to 882 s each on 60 vCPUs (Intel Xeon).", "r²SCAN+rVV10 single point of a slab in our DFT code, 2 runs (20 atoms): 41 to 45 s each on 16 vCPUs (Intel Xeon)."]}